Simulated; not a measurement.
{"property": "local vibrational modes of a defect", "host": "Hf₀.₅Zr₀.₅O₂ in hafnia's polar orthorhombic form, with Hf and Zr in alternate (001) planes", "formula": "HfZrO4", "defect": "La on a site of Hf paired with N on a site of O", "symbol": "La_Hf–N_O", "charge": "0", "space_group_of_the_host": "Pc", "series": ["Local modes of N on a site of O paired with another defect, in Hf₀.₅Zr₀.₅O₂ in hafnia's polar orthorhombic form, with Hf and Zr in alternate (001) planes", "Local modes of La_Hf–N_O in Hf₀.₅Zr₀.₅O₂ in hafnia's polar orthorhombic form, with Hf and Zr in alternate (001) planes, by charge", "Local modes of La_Hf–N_O(0) across hosts"], "method": "Every value is calculated by DFT, and not measured, in the plane-wave PAW program VASP 6.6.1, and is in the meta-GGA r²SCAN unless it's under another method's name. The cell has 96 sites, on the lattice of r²SCAN in our DFT code, with one mean-value k-point, a cutoff of 500 eV and the PAW files Hf_sv_GW, La_GW, N_GW_new, O_GW_new and Zr_sv_GW. Each run began with a rough one in PBEsol. The form and spin that it starts from were the lowest at this charge in HSE06, in a search of many sites, shapes and spins in our DFT code, on an earlier build, in which this charge is stable for some Fermi levels. That leaves out states whose carrier spreads into the host's bands. Such a search misses a lower form in about 4% of cases. r²SCAN relaxed that start, and moved the light atom (N#1) by ±0.02 Å along three axes. The other force constants began as the perfect supercell's in r²SCAN, with guessed springs for new bonds. Those that a local mode needs were then calculated, by further moves along it, until at least 95% of it lay along calculated moves. That analysis is by our own code. To compare methods, the screened hybrid HSE06 and the GGAs PBEsol and RPBE were each set to relax the defect in that cell, and to move it there along the highest of those modes, up to three (only the highest of a degenerate set), allowing for a small change in their shape. All keep that one lattice. Each method's own would change its values. There is no dispersion term, spin–orbit coupling, temperature or zero-point expansion of the lattice.", "lab_check": "For modes of heavier atoms, r²SCAN passed a check against 45 measured lines in semiconductors, with none in an oxide. It found no mode for one. Its harmonic values of the rest were 2.0% off on average and 9% at worst, and its changes between defects in one host were 8% off, with the right sign in 269 of the 270 that were over 3%. HSE06 was about 2% off, and PBEsol and RPBE 3 to 4% too low. Over both H and heavier atoms, 45 isotope shifts were 4.6% off. Most of the measured lines were read in abstracts, reviews and tables, and no mode in a gap of the host's bands was among them.", "known_error": "In 95 defects in oxides, nitrides and other crystals with wide gaps, a cell of about twice this size changed local modes by 0.5% on average and 2.6% at most, but for one that relaxed otherwise. A 2×2×2 k-mesh changed those of about 120 defects by 0.2% on average and 3% at most. Harder PAW files at 950 eV changed 115 defects' modes by 0.5% on average and 7% at most. Moving every atom changed three defects' by at most 0.2%. A mode near a band's edge can count as local in one cell and not in another, and one can be missed if it's weakly localised, above all in a gap, or if it lies mostly on a displaced neighbour. Under 1,000 cm⁻¹ HSE06's values, which come from its forces, are now and then rough. ", "definitions": "A local mode here lies outside the perfect crystal's phonon bands (over 1% above their top, or in a gap and 2.5% clear of them), and has at least 30% of its kinetic energy on the light atoms and their neighbours. The defect's other atoms may have modes of their own, which are given apart, and only where they were calculated and lie over 2% above the bands. The point group is that of the atoms within about 3 Å of the defect, to 0.05 Å. Modes that it makes degenerate are given as one, at their mean, since the cell's shape and its k-points can split them, and can lower the point group too. Wavenumbers are harmonic unless they're called anharmonic, and are for each element's commonest isotope. Whether a mode shows in infrared absorption or Raman scattering isn't calculated. A light atom's force constants and own wavenumbers are with every other atom held, along its three principal axes, and aren't lines of a spectrum. Its quartiles are those of the wavenumbers among which its kinetic energy along that axis is shared once all atoms move. Inside the host's bands these are rough, since they rest mostly on the perfect crystal's force constants, and are no sharp lines. A small v is a vacancy.", "structure_in_r²SCAN": {"shape": "One La lies on a 7-fold site of Hf, with 7 O at 2.26 to 2.81 Å and 1 N at 2.50 Å. One N lies 0.69 Å from a 4-fold site of O, with 1 O at 1.52 Å, 1 Hf at 2.13 Å, 2 Zr at 2.13 to 2.38 Å and 1 La at 2.50 Å. Those two atoms are 2.50 Å apart.", "point_group": "C1", "atoms_Å": {"N#1": "0.000 0.000 0.000", "O#2": "-0.553 -1.333 0.471", "Zr#3": "1.471 -0.838 1.296", "Hf#4": "-1.205 -0.754 -1.592", "Zr#5": "-1.435 1.547 1.108", "La#6": "1.401 1.617 -1.291"}, "largest_force_left_eV/Å": 0.007}, "electrons_in_r²SCAN": {"net_spin_μB": 0, "least_gap_within_one_spin_at_the_k_point_eV": 3.64, "energies_of_other_net_spins_above_it_unrelaxed_eV": {"2 μB": 3.17}}, "top_of_the_host's_phonon_bands_in_r²SCAN": "784 cm⁻¹, from the force constants of a perfect cell of 144 sites. Those lack the long-range field of the longest longitudinal optical waves, which may lie higher, or in a gap. Without that field a gap among the optical bands can also close, and a mode in it then isn't listed.", "local_modes": [{"r²SCAN_wavenumber_cm⁻¹": 813, "degeneracy": 1, "lies": "4% above the host's phonon bands, but so near them that the longest longitudinal optical waves, which the cell lacks, may reach it", "motion": "It mainly stretches O#2–N#1.", "shares_of_its_kinetic_energy": {"N#1": 0.49, "O#2": 0.43}, "moves_for_a_longest_of_1": {"N#1": "0.40 0.87 -0.27", "O#2": "-0.35 -0.74 0.31"}, "changes_of_bonds_with_those_moves": {"N#1–O#2": 1.88, "N#1–Zr#3": 0.23, "N#1–Hf#4": 0.34, "N#1–Zr#5": -0.21, "N#1–La#6": -0.95}, "isotopes_in_r²SCAN": [{"change": "¹⁵N in place of ¹⁴N at N#1", "wavenumber_cm⁻¹": 801, "shift_cm⁻¹": -12.9}, {"change": "¹⁸O in place of ¹⁶O at O#2", "wavenumber_cm⁻¹": 795, "shift_cm⁻¹": -18.8}], "by_method_cm⁻¹": {"r²SCAN": 813, "HSE06": 877, "PBEsol": 824, "RPBE": 793}, "methods'_range_as_%_of_their_mean": 10.2}], "light_atoms_in_r²SCAN": [{"atom": "N#1", "neighbours_Å": {"O#2": 1.518, "Zr#3": 2.132, "Hf#4": 2.134, "Zr#5": 2.383, "La#6": 2.499}, "principal_axes": [{"axis": "0.66 0.02 0.75", "force_constant_eV/Å²": 24.1, "own_wavenumber_cm⁻¹": 684, "quartiles_cm⁻¹": [640, 720, 760]}, {"axis": "-0.37 -0.86 0.35", "force_constant_eV/Å²": 20.6, "own_wavenumber_cm⁻¹": 633, "quartiles_cm⁻¹": [310, 780, 810]}, {"axis": "-0.65 0.50 0.57", "force_constant_eV/Å²": 9.3, "own_wavenumber_cm⁻¹": 425, "quartiles_cm⁻¹": [340, 420, 470]}]}], "bonds_by_method_Å": {"N#1–O#2": {"r²SCAN": 1.518, "HSE06": 1.494, "PBEsol": 1.501, "RPBE": 1.526}}, "host_crystal": {"primitive_cell_Å": ["0.0000 5.0511 0.0000", "-0.0077 0.0000 5.0781", "5.2654 0.0000 -0.0080"], "supercell_matrices": {"96 sites": [[0, 0, 2], [1, 2, 0], [-2, 0, 1]]}}, "run_times": ["r²SCAN relaxation, force constants and local modes, in VASP, in the small cell (96 atoms): 3,805 s on 16 vCPUs (AMD EPYC).", "another method's or cell's relaxation and displacements, in VASP, with no result as it passed its time limit: 43,204 s on 32 vCPUs (AMD EPYC).", "HSE06 relaxation and displacements, in VASP, in the small cell (96 atoms): 5,802 s on 60 vCPUs (AMD EPYC).", "PBEsol relaxation and displacements, in VASP, in the small cell (96 atoms): 1,277 s on 16 vCPUs (Intel Xeon).", "RPBE relaxation and displacements, in VASP, in the small cell (96 atoms): 863 s on 16 vCPUs (Intel Xeon).", "r²SCAN single point at another spin, in VASP, in the small cell (96 atoms): 372 s on 16 vCPUs (Intel Xeon)."]}